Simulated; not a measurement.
{"formula": "ZnAu2O4", "space_group": "I4_1/amd", "property": "Bader charges", "method": {"name": "r²SCAN, with Bader's analysis of the density", "program": "our DFT code", "known_error": "In our tests on over 100 crystals, our DFT code's and VASP's mean charges of an element differed by 0.01 e in the median, and by about 0.3 e at most, in perchlorates, where our DFT code's match a calculation with all the electrons."}, "notes": ["A Bader charge is not an oxidation state: in a salt it's usually smaller, and in an alloy it also counts how the atoms share the space.", "Our own script averages the atoms' charges, and gives any maximum of the density on a bond between two like atoms of a non-metal or metalloid to those atoms.", "The values leave out spin–orbit coupling.", "The remaining notes are on the crystal's structure and ground state.", "The gap of an oxide of Zn, Cd, In or tetravalent Sn in r²SCAN is often half the real one."], "values": {"mean_charges_e": {"Zn": 1.41, "Au": 1.2, "O": -0.95}, "mean_basin_volumes_Å3": {"Zn": 11.4, "Au": 17.0, "O": 13.4}}, "structure": {"origin_choice": 2, "cell": {"a": 5.85, "c": 11.588}, "sites": [["Zn", "4a", 0, 0.75, 0.125], ["Au", "8d", 0, 0, 0.5], ["O", "16h", 0, 0.0238, 0.221]], "relaxed_in": "r²SCAN", "starting_structure": "a guess, made by putting other elements into another crystal's structure, and relaxing or resizing it with learned potentials"}, "ground_state": {"method": "r²SCAN", "program": "our DFT code", "energy_above_hull_meV_per_atom": 91, "magnetic_order": "none"}, "notes_on_the_results": {"notes": ["The remaining notes are on the crystal's structure and ground state.", "The crystal lies 91 meV per atom above another structure of this formula, one from our own calculations in space group C2/m."]}, "run_times": {"this_property": ["Our DFT code, r²SCAN single point with Bader charges (14 atoms, 200 k-points): 17 s on 4 vCPUs (AMD EPYC)."]}}